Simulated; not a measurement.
{"formula": "Ta6PtIn", "space_group": "Pm-3", "property": "Bader charges", "method": {"name": "r²SCAN, with Bader's analysis of the density", "program": "our DFT code", "known_error": "In our tests on over 100 crystals, our DFT code's and VASP's mean charges of an element differed by 0.01 e in the median, and by about 0.3 e at most, in perchlorates, where our DFT code's match a calculation with all the electrons."}, "notes": ["A Bader charge is not an oxidation state: in a salt it's usually smaller, and in an alloy it also counts how the atoms share the space.", "Our own script averages the atoms' charges, and gives any maximum of the density on a bond between two like atoms of a non-metal or metalloid to those atoms.", "Electrons between the atoms, as in an electride, count as an atom's unless the density has a maximum there.", "The values leave out spin–orbit coupling."], "values": {"mean_charges_e": {"Ta": 0.47, "Pt": -2.1, "In": -0.74}, "mean_basin_volumes_Å3": {"Ta": 16.7, "Pt": 23.2, "In": 19.3}}, "structure": {"cell": {"a": 5.228}, "sites": [["Ta", "6f", 0.2454, 0, 0.5], ["Pt", "1a", 0, 0, 0], ["In", "1b", 0.5, 0.5, 0.5]], "relaxed_in": "r²SCAN", "starting_structure": "a guess, made by putting other elements into a structure that a learned potential had relaxed, and scaling its cell"}, "ground_state": {"method": "r²SCAN", "program": "our DFT code", "energy_above_hull_meV_per_atom": 82, "magnetic_order": "none"}, "run_times": {"this_property": ["Our DFT code, r²SCAN single point with Bader charges (8 atoms, 686 k-points): 23 s on 4 vCPUs (AMD EPYC)."]}}